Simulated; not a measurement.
{"series": "Ga at the grain boundaries of Mo (bcc)", "what_changes": "the boundary", "about": "These values are gathered from the members' own records, and the series may have further members that aren't given here. A pair of members is compared in the methods that have both. The methods disagree on it if two put it in opposite orders, each by more than any stated margin, and it's otherwise too close to tell if one is within that margin. Signs are counted likewise. A percentage is null where the mean size is within the margin. Agreement between methods doesn't show that they're right.", "quantities": [{"quantity": "segregation energy, in eV: the guest's lowest form at the boundary less its lowest in the bulk, so negative where it's bound", "methods_and_checks": ["r²SCAN relaxations, from a learned potential's search, with the other methods as single points on those structures, scaled to their own lattices. They're at 0 K, with one guest in a small periodic cell. In our tests on 14 cases in metals, twice the area moved the lowest segregation energy by 0.04 eV on average (6% of the mean size, and at most 0.20 eV), and the change in the work of separation by 0.05 eV on average (5% of the mean size, and at most 0.39 eV). Harder searches on other potentials found a form over 0.05 eV lower, in the bulk or at the boundary, in none of 40 random cases, and on the faces in 1 of 40. This sort missed its lab check, of segregation energies in metals. Differences between guests' enthalpies in one metal were off by 0.43 eV, or 139% of their measured size. The median of three of our higher-energy boundaries stood for a polycrystal. Ours is the lowest site's energy at 0 K, while a measurement is made hot, and averages over many sites."], "members": [{"member": "Σ3 (112)[1-10] symmetric tilt boundary", "r²SCAN": -0.18, "PBEsol": -0.14, "RPBE": -0.16}, {"member": "Σ3 (110) twist boundary", "r²SCAN": -0.12, "PBEsol": -0.09, "RPBE": -0.1}, {"member": "Σ5 (310)[001] symmetric tilt boundary", "r²SCAN": -0.38, "PBEsol": -0.32, "RPBE": -0.33}, {"member": "Σ13 (431)[-111] symmetric tilt boundary", "r²SCAN": -0.45, "PBEsol": -0.39, "RPBE": -0.37}, {"member": "Σ11 (332)[1-10] symmetric tilt boundary", "r²SCAN": -0.56, "PBEsol": -0.42, "RPBE": -0.43}, {"member": "Σ13 (510)[001] symmetric tilt boundary", "r²SCAN": -0.67, "PBEsol": -0.58, "RPBE": -0.56}, {"member": "Σ7 (321)[-111] symmetric tilt boundary", "r²SCAN": -0.7, "PBEsol": -0.62, "RPBE": -0.58}, {"member": "Σ3 (111)[1-10] symmetric tilt boundary", "r²SCAN": -0.6, "PBEsol": -0.48, "RPBE": -0.47}, {"member": "Σ17 (530)[001] symmetric tilt boundary", "r²SCAN": -0.47, "PBEsol": -0.35, "RPBE": -0.38}, {"member": "Σ9 (114)[1-10] symmetric tilt boundary", "r²SCAN": -0.81, "PBEsol": -0.72, "RPBE": -0.66}, {"member": "Σ19 (116)[1-10] symmetric tilt boundary", "r²SCAN": -1.06, "PBEsol": -0.98, "RPBE": -0.9}, {"member": "Σ5 (210)[001] symmetric tilt boundary", "r²SCAN": -0.69, "PBEsol": -0.6, "RPBE": -0.61}, {"member": "Σ9 (221)[1-10] symmetric tilt boundary", "r²SCAN": -0.99, "PBEsol": -0.81, "RPBE": -0.8}, {"member": "Σ5 (001) twist boundary", "r²SCAN": -0.61, "PBEsol": -0.51, "RPBE": -0.51}], "agreement": {"margin": 0.05, "all methods": {"on_each_member's_sign": {"agree": 14, "disagree": 0}, "on_each_pair's_order": {"agree": 77, "disagree": 0, "too_close_to_tell": 14}}, "PBEsol against r²SCAN": {"on_each_member's_sign": {"agree": 14, "disagree": 0}, "on_each_pair's_order": {"agree": 81, "disagree": 0, "too_close_to_tell": 10}, "mean_difference": 0.0914, "mean_absolute_difference_as_percent_of_the_mean_size": 15.4, "mean_absolute_difference_in_changes_between_members_as_percent_of_their_mean_size": 14.7}, "RPBE against r²SCAN": {"on_each_member's_sign": {"agree": 14, "disagree": 0}, "on_each_pair's_order": {"agree": 79, "disagree": 0, "too_close_to_tell": 12}, "mean_difference": 0.102, "mean_absolute_difference_as_percent_of_the_mean_size": 17.2, "mean_absolute_difference_in_changes_between_members_as_percent_of_their_mean_size": 19.0}}}, {"quantity": "change in the ideal work of separation, in eV for each guest, when the boundary is parted into two free faces, with the guest in its lowest form on or just under either face", "methods_and_checks": ["r²SCAN relaxations, from a learned potential's search, with the other methods as single points on those structures, scaled to their own lattices. They're at 0 K, with one guest in a small periodic cell. In our tests on 14 cases in metals, twice the area moved the lowest segregation energy by 0.04 eV on average (6% of the mean size, and at most 0.20 eV), and the change in the work of separation by 0.05 eV on average (5% of the mean size, and at most 0.39 eV). Harder searches on other potentials found a form over 0.05 eV lower, in the bulk or at the boundary, in none of 40 random cases, and on the faces in 1 of 40. This sort passed its lab check, of the sign of a guest's effect on cohesion in metals. Most of those measurements are loose, and the size of the change is unchecked."], "members": [{"member": "Σ3 (112)[1-10] symmetric tilt boundary", "r²SCAN": -1.22, "PBEsol": -1.21, "RPBE": -1.18}, {"member": "Σ3 (110) twist boundary", "r²SCAN": -1.1, "PBEsol": -1.11, "RPBE": -1.1}, {"member": "Σ5 (310)[001] symmetric tilt boundary", "r²SCAN": -1.42, "PBEsol": -1.44, "RPBE": -1.39}, {"member": "Σ13 (431)[-111] symmetric tilt boundary", "r²SCAN": -1.11, "PBEsol": -1.13, "RPBE": -1.13}, {"member": "Σ11 (332)[1-10] symmetric tilt boundary", "r²SCAN": -0.91, "PBEsol": -1.07, "RPBE": -1.0}, {"member": "Σ13 (510)[001] symmetric tilt boundary", "r²SCAN": -1.17, "PBEsol": -1.18, "RPBE": -1.17}, {"member": "Σ7 (321)[-111] symmetric tilt boundary", "r²SCAN": -0.87, "PBEsol": -0.9, "RPBE": -0.91}, {"member": "Σ3 (111)[1-10] symmetric tilt boundary", "r²SCAN": -0.78, "PBEsol": -0.83, "RPBE": -0.85}, {"member": "Σ17 (530)[001] symmetric tilt boundary", "r²SCAN": -1.32, "PBEsol": -1.4, "RPBE": -1.35}, {"member": "Σ9 (114)[1-10] symmetric tilt boundary", "r²SCAN": -1.11, "PBEsol": -1.13, "RPBE": -1.16}, {"member": "Σ19 (116)[1-10] symmetric tilt boundary", "r²SCAN": -0.79, "PBEsol": -0.79, "RPBE": -0.84}, {"member": "Σ5 (210)[001] symmetric tilt boundary", "r²SCAN": -1.16, "PBEsol": -1.22, "RPBE": -1.17}, {"member": "Σ9 (221)[1-10] symmetric tilt boundary", "r²SCAN": -0.64, "PBEsol": -0.84, "RPBE": -0.78}, {"member": "Σ5 (001) twist boundary", "note": "The host's moves on the faces count from a stored cell, which moves by up to 0.5 Å with no guest.", "r²SCAN": -1.04, "PBEsol": -1.1, "RPBE": -1.05}], "agreement": {"margin": 0.05, "all methods": {"on_each_member's_sign": {"agree": 14, "disagree": 0}, "on_each_pair's_order": {"agree": 69, "disagree": 0, "too_close_to_tell": 22}}, "PBEsol against r²SCAN": {"on_each_member's_sign": {"agree": 14, "disagree": 0}, "on_each_pair's_order": {"agree": 71, "disagree": 0, "too_close_to_tell": 20}, "mean_difference": -0.0507, "mean_absolute_difference_as_percent_of_the_mean_size": 5.0, "mean_absolute_difference_in_changes_between_members_as_percent_of_their_mean_size": 24.5}, "RPBE against r²SCAN": {"on_each_member's_sign": {"agree": 14, "disagree": 0}, "on_each_pair's_order": {"agree": 74, "disagree": 0, "too_close_to_tell": 17}, "mean_difference": -0.0314, "mean_absolute_difference_as_percent_of_the_mean_size": 4.0, "mean_absolute_difference_in_changes_between_members_as_percent_of_their_mean_size": 21.0}}}]}